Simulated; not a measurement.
{"formula": "Mg2Ag5Al5", "space_group": "Pmmm", "property": "plasma frequency and Fermi velocity", "method": {"name": "r²SCAN", "program": "The DFT code and BoltzTraP2 26.3.1", "known_error": "In our tests on 28 metals, its plasma frequencies missed the measured ones by 13% in the median and were mostly too high, most of all in the magnets Fe and FeSn, at 1.7 and 2.6 times the measured."}, "notes": ["BoltzTraP2 interpolated the bands from 416 irreducible k-points. The sums over the Fermi surface are at 300 K, without spin–orbit coupling. The plasma frequency is Drude's, unscreened. All electrons are taken to have one mean free path λ, which isn't calculated. Correlations that make electrons heavier are left out."], "caution": "The crystal's structure or ground state is in some doubt; see the notes after the results.", "structure": {"cell": {"a": 4.451, "b": 5.319, "c": 9.273}, "sites": [["Mg", "1a", 0, 0, 0], ["Mg", "1g", 0, 0.5, 0.5], ["Ag", "1d", 0.5, 0, 0.5], ["Ag", "2q", 0, 0, 0.3163], ["Ag", "2r", 0, 0.5, 0.1648], ["Al", "1f", 0.5, 0.5, 0], ["Al", "4v", 0.5, 0.2529, 0.2551]], "relaxed_in": "r²SCAN", "starting_structure": "a guess, made by putting other elements into another crystal's structure, and relaxing or resizing it with learned potentials"}, "values": {"plasma_frequency_eV": 5.09, "rms_fermi_velocity_1e5_m_per_s": 7.99, "resistivity_times_mean_free_path_1e-16_ohm_m2": 16.6, "lowest_plasma_frequency_eV": 4.64, "highest_plasma_frequency_eV": 5.62, "resistivity_times_mean_free_path_along_best_axis_1e-16_ohm_m2": 14.3, "resistivity_times_mean_free_path_along_worst_axis_1e-16_ohm_m2": 18.8}, "ground_state": {"method": "r²SCAN", "program": "dft", "energy_above_hull_meV_per_atom": 103, "magnetic_order": "none"}, "notes_on_the_results": {"notes": ["The plasma frequency is 5.62 eV along a, 4.97 along c and 4.64 along b, with a root mean square of 5.09. On their own k-mesh, these sums have 0.28 states per eV and atom at the Fermi level.", "The resistivity times λ is 14.3 × 10⁻¹⁶ Ω m² along a, 17.1 along c and 18.8 along b, with a harmonic mean of 16.6.", "The remaining notes are on the crystal's structure and ground state.", "Learned potentials relaxed some other structures of this formula and put them higher, and DFT didn't calculate them, so one may still be lower."]}, "run_times": {"this_property": ["r²SCAN single point with band energies, 5 runs (12 atoms, 210 k-points): from 7 s (bands at 165 k-points) to 25 s (bands at 416 k-points) on 16 vCPUs, summing to 75 s.", "BoltzTraP2, band interpolation and Boltzmann transport, 3 runs (12 atoms, 6 bands): from 6 s (72 irreducible k-points) to 10 s (416 irreducible k-points) on 4 vCPUs (AMD EPYC), summing to 23 s.", "Together these used 22 vCPU-minutes."]}}